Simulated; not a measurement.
{"formula": "RaPbTeO6", "space_group": "P312", "property": "band gap", "method": {"name": "HSE06, without phonons or spin–orbit coupling, but for the values that name the coupling", "program": "dft", "known_error": "In our tests on 150 semiconductors to which it gave 1 to 4 eV, HSE06 missed the measured gap by 0.3 eV on average, and was up to about 1 eV too narrow in ionic ones."}, "notes": ["HSE06's band edges were sought on its k-mesh, at points where the ground state's bands lie at or near their edges, and where its own levels pointed to a narrower gap. So a place that symmetry doesn't fix is usually taken from those bands, and is only rough.", "The change that spin–orbit coupling makes to the gap is from HSE06 made self-consistent with it.", "In our tests on 16 gaps under 4 eV, HSE06 with the coupling was 0.2 eV narrower than measured on average, and it can be 1 eV narrower in an ionic crystal.", "Coordinates of k are in the reciprocal axes of the conventional cell.", "The remaining notes are on the crystal's structure and ground state.", "Nearly all the compounds of Ra from which the hull is built are copies of like elements' compounds, so a missing competing phase is likelier than usual."], "values": {"band_gap_eV": 3.2, "gap_type": "indirect", "valence_top_at": "near k = (0.12, 0.13, 0.1)", "conduction_bottom_at": "Γ", "least_direct_gap_eV": 3.24, "least_direct_gap_at": "Γ", "band_gap_with_spin_orbit_eV": 3.14, "least_direct_gap_with_spin_orbit_eV": 3.2}, "structure": {"cell": {"a": 5.515, "c": 5.913}, "sites": [["Ra", "1a", 0, 0, 0], ["Pb", "1d", "1/3", "2/3", 0.5], ["Te", "1f", "2/3", "1/3", 0.5], ["O", "6l", 0.3988, 0.0317, 0.6919]], "relaxed_in": "r²SCAN", "starting_structure": "a guess, made by putting other elements into another crystal's structure, with its cell estimated from like compounds, by learned potentials and a fit to DFT's volumes"}, "ground_state": {"method": "r²SCAN", "program": "dft", "energy_above_hull_meV_per_atom": 0, "band_gap_eV": 2.24, "band_gap_with_spin_orbit_eV": 2.19, "magnetic_order": "none"}, "run_times": {"this_property": ["HSE06 single point with band energies, 2 runs (9 atoms): 7 s (3×3×3 k-mesh, bands at 1 k-point) and 38 s (4×4×4 k-mesh, bands at 2 k-points) on 16 vCPUs (Intel Xeon).", "HSE06+SOC single point with band energies (9 atoms, 3×3×3 k-mesh, bands at 1 k-point): 2.1 min on 32 vCPUs (Intel Xeon).", "Together these used 80 vCPU-minutes."]}}